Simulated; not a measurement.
{"series": "Adsorption of compounds of Mo on Si(111), with one CH₃ on each top Si atom", "what_changes": "the ligands", "about": "These values are gathered from the members' own records, and the series may have further members that aren't given here. A pair of members is compared in the methods that have both. The methods disagree on it if two put it in opposite orders, each by more than any stated margin, and it's otherwise too close to tell if one is within that margin. Signs are counted likewise. A percentage is null where the mean size is within the margin. Agreement between methods doesn't show that they're right.", "quantities": [{"quantity": "adsorption energy, in eV", "methods_and_checks": ["Plane-wave PAW DFT, with one adsorbate in a periodic slab's cell. A learned potential proposed the poses, r²SCAN+rVV10 relaxed the best, and the other functionals took its lowest structure, which they relaxed again on metals and left as it was elsewhere, so another form may be lower in them. Each value is for the lowest structure found in which the adsorbate stays whole, counted from the clean slab and the free adsorbate, and is negative for binding. A member that reacted in every start, or in effect in its lowest structure, is missing. Reactions weren't searched for and no barrier was calculated, so a member with no remark on a lower product may be only metastable too. Members can also differ in their cell, as each one's coverage shows, and unlike surfaces in their slab's thickness and in how fully they're ended."], "members": [{"member": "MoO2Cl2", "note": "0.9 per nm²; no bond to the surface; its class is unchecked against measurements; its own record has a doubt", "r²SCAN+rVV10": -0.37, "rev-vdW-DF2": -0.32, "RPBE-D3": -0.37, "HSE06-D3": -0.42}, {"member": "MoCl5", "note": "0.9 per nm²; no bond to the surface; its class is unchecked against measurements; its own record has a doubt", "r²SCAN+rVV10": -0.87, "rev-vdW-DF2": -0.74, "RPBE-D3": -0.82, "HSE06-D3": -0.8}, {"member": "Mo(CO)6", "note": "0.9 per nm²; no bond to the surface; its class is unchecked against measurements", "r²SCAN+rVV10": -0.34, "rev-vdW-DF2": -0.28, "RPBE-D3": -0.32, "HSE06-D3": -0.37, "ωB97M-V": -0.37}], "agreement": {"margin": 0.05, "all methods": {"on_each_member's_sign": {"agree": 3, "disagree": 0}, "on_each_pair's_order": {"agree": 2, "disagree": 0, "too_close_to_tell": 1}}, "rev-vdW-DF2 against r²SCAN+rVV10": {"on_each_member's_sign": {"agree": 3, "disagree": 0}, "on_each_pair's_order": {"agree": 2, "disagree": 0, "too_close_to_tell": 1}, "mean_difference": 0.08, "mean_absolute_difference_as_percent_of_the_mean_size": 15.2, "mean_absolute_difference_in_changes_between_members_as_percent_of_their_mean_size": 15.1}, "RPBE-D3 against r²SCAN+rVV10": {"on_each_member's_sign": {"agree": 3, "disagree": 0}, "on_each_pair's_order": {"agree": 2, "disagree": 0, "too_close_to_tell": 1}, "mean_difference": 0.0233, "mean_absolute_difference_as_percent_of_the_mean_size": 4.4, "mean_absolute_difference_in_changes_between_members_as_percent_of_their_mean_size": 9.4}, "HSE06-D3 against r²SCAN+rVV10": {"on_each_member's_sign": {"agree": 3, "disagree": 0}, "on_each_pair's_order": {"agree": 2, "disagree": 0, "too_close_to_tell": 1}, "mean_difference": -0.00333, "mean_absolute_difference_as_percent_of_the_mean_size": 9.5, "mean_absolute_difference_in_changes_between_members_as_percent_of_their_mean_size": 22.6}}}]}